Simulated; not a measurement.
{"material": "P6₃/mmc Ti₃Al(0001) on P4/nmm PbBrF(001)", "family": "metals on semiconductors and insulators", "design": {"substrate": "PbBrF", "film": "Ti3Al", "fit": 1}, "method": "One abrupt interface between two stoichiometric slabs in vacuum, at 0 K, with the film strained to the substrate. Indices are on the axes of each space group's standard setting. Each crystal was relaxed beforehand in r²SCAN+rVV10 in VASP. The learned potential PET-MAD ranked its faces and endings, and with D3 chose the arrangement, and but for magnetic metals and some other magnets set the film's thinning and inner displacements and each slab's far face, which DFT holds as they are. r²SCAN+rVV10 in our DFT code (PAW, 480 eV, dipole correction) relaxed up to 6 Å on each side of the interface, and the same atoms of each slab alone, for up to three pairs of endings. The values are those of the pair with the highest work of separation less the cost of its two cuts, which is the potential's less what the bare slabs gain in DFT. Band edges are those of the unstrained bulk crystals in HSE06, plus any spin–orbit shift from r²SCAN in VASP, lined up by the atoms' potentials in each slab's middle, and followed to the interface along any field there.", "check_against_measurements": {"summary": "The barriers were compared with published measurements on 249 pairs, whatever face was measured and with a pair's two barriers related by its measured gap, and were 0.45 eV off for electrons and 0.53 for holes (root mean square), with the largest misses on wide gaps. Their differences between two substrates under one metal beat predicting none, though for electrons only narrowly without the gaps of over 5 eV, but those between two metals on one substrate didn't: they were 0.44 eV off against 0.38, though 70% of those measured at 0.2 eV or more had the right sign. The works were compared with those of 62 pairs, mostly from liquid drops on ceramics or glass and then raised by 28% (the median by which the solid metals' calculated surface energies exceed their liquids' measured surface tensions), and were 0.76 J/m² too high on average, most of all on nitrides, SiC and diamond, and their differences were worse than predicting none (1.04 against 0.54 J/m²). The dipole is unchecked. Where two metals' barriers were calculated to differ by 0.65 eV or more, the measured difference was typically a third of that, so a ranking of metals is the calculation's, and may not hold in real contacts. The 25 electron barriers that were calculated at 0.6 eV or less, with 1.5 eV or more for holes, were 0.5 eV too low on average. About a fifth of the library was added after this comparison: most of its magnets, ordered alloys and semimetals, every crystal of over 24 atoms, and those with Pr, Nd or a noble gas. Eleven electron barriers with those metals, seven of them Cr's, were then 0.77 eV off, or 0.43 without Cr on BN, which was 2.2 eV too low. Three more were stopped unfinished.", "properties": {"electron barrier": {"bar": "missed, with an error in a change of substrate of 0.63 eV, against a bar of 0.40 and 1.31 for predicting no change", "least_change_taken_as_resolved": "0.65 eV"}, "hole barrier": {"bar": "missed, with an error in a change of substrate of 0.80 eV, against a bar of 0.40 and 1.71 for predicting no change", "least_change_taken_as_resolved": "0.8 eV"}}, "failed": {"a barrier's change between two metals on one substrate": "an error of 0.44 eV, against a bar of 0.40 and 0.38 for predicting no change", "work of separation": "an error in a change of 1.04 J/m², against a bar of 0.45 and 0.54 for predicting no change"}}, "warnings": ["Nothing tests how far the two crystals would react in time, or whether this interface could be grown. Other faces, endings or oxygen contents can give very different values."], "caution": "Some of these results are doubtful; see the notes after them.", "substrate": {"formula": "PbBrF", "space_group": "P4/nmm", "lattice_lengths_A": [4.174, 4.174, 7.55], "face": "(001)", "cells_in_the_ending": 1, "outer_planes_before_relaxing": "Br, Pb at 1.2 Å, F₂ at 2.6 Å", "on_the_relaxed_bare_face": "each element's outermost atom lies at a depth of 0.0 Å for Br, 1.3 Å for Pb and 2.7 Å for F", "r2scan_rvv10_gap_without_spin_orbit_coupling_eV": 2.93, "spin_orbit_coupling_included": true, "bare_ionisation_energy_eV": 7.61}, "film": {"formula": "Ti3Al", "space_group": "P6_3/mmc", "lattice_lengths_A": [5.74, 5.74, 4.624], "face": "(0001)", "cells_in_the_ending": 1, "outer_planes_before_relaxing": "Ti₃Al, Ti₃Al at 2.3 Å", "on_the_relaxed_bare_face": "each element's outermost atom lies at a depth of 0.0 Å for Al and 0.1 Å for Ti", "note": "The lattice lengths are the unstrained crystal's, and the bare levels the strained film's.", "bare_work_function_eV": 4.34}, "fit": "3 cells of Ti₃Al(0001) on 5 of PbBrF(001), with [11-20] along [110], in 87.1 Å² and 150 atoms; the film is strained by +2.8% and −1.1% in the plane and −0.4% along its normal", "values": {"hole_barrier_eV": 2.64, "work_of_separation_J_per_m2": 1.42, "shortest_distance_across_A": 2.58, "interface_dipole_eV": -0.63}, "standard_errors": {}, "definitions": {"hole_barrier_eV": "The Fermi level less the substrate's valence edge.", "work_of_separation_J_per_m2": "The energy to part the interface into two relaxed slabs, with the film still strained.", "shortest_distance_across_A": "The shortest distance between an atom of the substrate and one of the film.", "interface_dipole_eV": "How far joining raises the film's levels against the substrate's, from where a common vacuum level puts them."}, "search": ["the learned potential PET-MAD, with D3's dispersion, relaxed 32 placings, and has a work of separation of 1.41 J/m² for this one", "PbBrF ends, before relaxing and in one cell of its face, in Br, Pb at 1.2 Å, F₂ at 2.6 Å", "Ti₃Al ends, before relaxing and in one cell of its face, in Ti₃Al, Ti₃Al at 2.3 Å"], "bonding": "shortest distance across 2.58 Å (Ti–Br, the film's atom first); contacts within 1.17 times their covalent radii and 0.7 Å of both atoms' shortest: Ti–Br 17.2 per nm² at 2.58–2.71 Å, Al–Pb 1.1 per nm² at 2.79 Å, Ti–Pb 3.4 per nm² at 2.93–3.02 Å", "structure": {"cell_A": [[4.174, 4.174, 0.0], [-12.523, 8.348, 0.0], [0.0, 0.0, 46.08]], "symbols": "Br Pb F F Pb Br Br Pb F F Pb Br Br Pb F F Pb Br Br Pb F F Pb Br Br Pb F F Pb Br Br Pb F F Pb Br Br Pb F F Pb Br Br Pb F F Pb Br Br Pb F F Pb Br Br Pb F F Pb Br Br Pb F F Pb Br Br Pb F F Pb Br Br Pb F F Pb Br Br Pb F F Pb Br Br Pb F F Pb Br Ti Ti Ti Al Ti Ti Ti Al Ti Ti Ti Al Ti Ti Ti Al Ti Ti Ti Al Ti Ti Ti Al Ti Ti Ti Al Ti Ti Ti Al Ti Ti Ti Al Ti Ti Ti Al Ti Ti Ti Al Ti Ti Ti Al Ti Ti Ti Al Ti Ti Ti Al Ti Ti Ti Al", "substrate_atoms": 90, "positions_from_the_learned_potential_A": [[-6.26, 8.35, 6.55], [-8.35, 10.43, 7.83], [-8.35, 8.35, 9.29], [-6.26, 10.44, 9.29], [-6.26, 8.35, 10.75], [-8.35, 10.44, 11.96], [-6.26, 8.35, 14.22], [-8.35, 10.44, 15.41], [-8.35, 8.35, 16.86], [-6.26, 10.44, 16.86], [-6.26, 8.35, 18.31], [-8.35, 10.44, 19.51], [-6.26, 8.35, 21.77], [-8.19, 10.25, 23.37], [-8.36, 8.34, 24.59], [-6.25, 10.43, 24.62], [-6.31, 10.94, 27.63], [-0.16, 0.59, 28.32], [-2.08, 4.18, 6.55], [-4.18, 6.26, 7.83], [-4.17, 4.18, 9.29], [-2.08, 6.26, 9.29], [-2.09, 4.18, 10.75], [-4.17, 6.26, 11.96], [-2.09, 4.17, 14.22], [-4.17, 6.26, 15.41], [-4.17, 4.17, 16.86], [-2.09, 6.26, 16.86], [-2.09, 4.17, 18.31], [-4.17, 6.26, 19.51], [-2.09, 4.17, 21.77], [-4.35, 6.48, 22.82], [-4.15, 4.2, 24.4], [-1.96, 6.35, 24.5], [-2.07, 4.19, 25.42], [-3.96, 8.3, 28.23], [-6.26, 4.18, 6.55], [-8.35, 6.26, 7.83], [-4.17, 8.35, 9.29], [-6.26, 6.26, 9.29], [-6.26, 4.18, 10.75], [-8.35, 6.26, 11.96], [-6.26, 4.17, 14.22], [-8.35, 6.26, 15.41], [-4.17, 8.35, 16.86], [-6.26, 6.26, 16.86], [-6.26, 4.17, 18.31], [-8.35, 6.26, 19.51], [-6.26, 4.17, 21.77], [-8.53, 6.45, 23.34], [-3.97, 8.29, 24.52], [-6.19, 6.18, 24.46], [-6.21, 4.27, 25.6], [-7.11, 7.36, 28.24], [-10.43, 8.35, 6.55], [-0.0, 2.08, 7.83], [0.0, 0.0, 9.29], [-10.43, 10.44, 9.29], [-10.44, 8.35, 10.75], [-0.0, 2.09, 11.96], [-10.44, 8.35, 14.22], [-0.0, 2.09, 15.41], [0.0, 0.0, 16.86], [2.09, 2.09, 16.86], [-10.44, 8.35, 18.31], [-0.0, 2.09, 19.51], [-10.44, 8.35, 21.77], [0.14, 1.85, 22.87], [4.0, 4.2, 24.59], [1.99, 2.19, 24.4], [-9.51, 9.89, 27.76], [-2.59, 2.76, 28.26], [2.09, 4.18, 6.55], [-0.0, 6.26, 7.83], [0.0, 4.18, 9.29], [-2.08, 2.09, 9.29], [2.09, 4.18, 10.75], [-0.0, 6.26, 11.96], [2.09, 4.17, 14.22], [-0.0, 6.26, 15.41], [-0.0, 4.17, 16.86], [-2.09, 2.09, 16.86], [2.09, 4.17, 18.31], [-0.0, 6.26, 19.51], [2.09, 4.17, 21.77], [0.05, 6.24, 22.63], [-0.01, 4.17, 24.43], [-2.16, 2.1, 24.48], [2.07, 4.0, 25.72], [-1.56, 5.98, 28.27], [0.14, 6.53, 39.43], [-1.42, 1.67, 39.43], [-2.1, 4.29, 39.43], [0.71, 3.72, 39.53], [2.27, 4.19, 37.22], [-0.48, 4.92, 37.23], [0.25, 2.16, 37.22], [-2.54, 2.8, 37.16], [0.08, 6.52, 34.89], [-1.36, 1.62, 34.89], [-2.08, 4.36, 34.89], [0.7, 3.73, 34.89], [2.27, 4.18, 32.59], [-0.48, 4.9, 32.58], [0.25, 2.16, 32.59], [-2.55, 2.8, 32.57], [0.05, 6.49, 30.32], [-1.38, 1.66, 30.35], [-2.08, 4.36, 30.3], [0.75, 3.7, 30.34], [-11.0, 9.31, 39.43], [-8.38, 8.63, 39.43], [-9.06, 11.25, 39.43], [-6.25, 10.67, 39.53], [-8.86, 6.97, 37.22], [-7.43, 11.87, 37.23], [-6.71, 9.12, 37.22], [-9.49, 9.76, 37.16], [-11.05, 9.3, 34.89], [-8.32, 8.58, 34.89], [-9.04, 11.32, 34.89], [-6.25, 10.69, 34.89], [-8.84, 6.99, 32.59], [-7.43, 11.89, 32.59], [-6.72, 9.11, 32.59], [-9.48, 9.76, 32.58], [-10.99, 9.31, 30.32], [-8.34, 8.6, 30.27], [-9.01, 11.31, 30.31], [-6.23, 10.68, 30.46], [-5.43, 7.92, 39.43], [-2.81, 7.24, 39.43], [-7.67, 5.68, 39.43], [-4.86, 5.11, 39.53], [-3.29, 5.58, 37.22], [-6.04, 6.31, 37.23], [-5.32, 3.55, 37.22], [-3.93, 8.36, 37.16], [-5.49, 7.91, 34.89], [-2.76, 7.19, 34.89], [-7.65, 5.76, 34.89], [-4.86, 5.12, 34.89], [-3.3, 5.58, 32.6], [-6.05, 6.3, 32.58], [-1.16, 7.72, 32.6], [-3.94, 8.37, 32.55], [-5.51, 7.86, 30.29], [-2.78, 7.18, 30.3], [-7.63, 5.74, 30.27], [-4.86, 5.09, 30.39]], "relaxed_positions_A": [[-6.26, 8.35, 6.55], [-8.35, 10.43, 7.83], [-8.35, 8.35, 9.29], [-6.26, 10.44, 9.29], [-6.26, 8.35, 10.75], [-8.35, 10.44, 11.96], [-6.26, 8.35, 14.22], [-8.35, 10.44, 15.41], [-8.35, 8.35, 16.86], [-6.26, 10.44, 16.86], [-6.26, 8.35, 18.31], [-8.35, 10.44, 19.51], [-6.26, 8.35, 21.77], [-8.18, 10.25, 23.39], [-8.34, 8.31, 24.56], [-6.22, 10.4, 24.57], [-6.3, 10.89, 27.68], [-0.2, 0.61, 28.33], [-2.08, 4.18, 6.55], [-4.18, 6.26, 7.83], [-4.17, 4.18, 9.29], [-2.08, 6.26, 9.29], [-2.09, 4.18, 10.75], [-4.17, 6.26, 11.96], [-2.09, 4.17, 14.22], [-4.17, 6.26, 15.41], [-4.17, 4.17, 16.86], [-2.09, 6.26, 16.86], [-2.09, 4.17, 18.31], [-4.17, 6.26, 19.51], [-2.09, 4.17, 21.77], [-4.32, 6.49, 22.84], [-4.12, 4.22, 24.4], [-1.94, 6.35, 24.5], [-2.04, 4.18, 25.41], [-3.94, 8.26, 28.21], [-6.26, 4.18, 6.55], [-8.35, 6.26, 7.83], [-4.17, 8.35, 9.29], [-6.26, 6.26, 9.29], [-6.26, 4.18, 10.75], [-8.35, 6.26, 11.96], [-6.26, 4.17, 14.22], [-8.35, 6.26, 15.41], [-4.17, 8.35, 16.86], [-6.26, 6.26, 16.86], [-6.26, 4.17, 18.31], [-8.35, 6.26, 19.51], [-6.26, 4.17, 21.77], [-8.5, 6.43, 23.31], [-3.94, 8.29, 24.53], [-6.17, 6.18, 24.45], [-6.17, 4.27, 25.61], [-7.14, 7.38, 28.23], [-10.43, 8.35, 6.55], [-0.0, 2.08, 7.83], [0.0, 0.0, 9.29], [-10.43, 10.44, 9.29], [-10.44, 8.35, 10.75], [0.0, 2.09, 11.96], [-10.44, 8.35, 14.22], [0.0, 2.09, 15.41], [0.0, 0.0, 16.86], [2.09, 2.09, 16.86], [-10.44, 8.35, 18.31], [0.0, 2.09, 19.51], [-10.44, 8.35, 21.77], [0.13, 1.85, 22.91], [3.97, 4.19, 24.6], [1.97, 2.16, 24.41], [-9.5, 9.87, 27.78], [-2.61, 2.77, 28.27], [2.09, 4.18, 6.55], [-0.0, 6.26, 7.83], [0.0, 4.18, 9.29], [-2.08, 2.09, 9.29], [2.09, 4.18, 10.75], [0.0, 6.26, 11.96], [2.09, 4.17, 14.22], [0.0, 6.26, 15.41], [0.0, 4.17, 16.86], [-2.09, 2.09, 16.86], [2.09, 4.17, 18.31], [0.0, 6.26, 19.51], [2.09, 4.17, 21.77], [0.08, 6.22, 22.67], [-0.0, 4.14, 24.39], [-2.16, 2.11, 24.44], [2.09, 3.91, 25.8], [-1.57, 5.97, 28.27], [0.11, 6.55, 39.42], [-1.45, 1.69, 39.42], [-2.13, 4.31, 39.42], [0.68, 3.74, 39.52], [2.24, 4.21, 37.21], [-0.5, 4.94, 37.22], [0.22, 2.18, 37.21], [-2.56, 2.82, 37.15], [0.05, 6.54, 34.88], [-1.39, 1.64, 34.88], [-2.11, 4.38, 34.88], [0.68, 3.75, 34.88], [2.25, 4.21, 32.58], [-0.52, 4.94, 32.57], [0.22, 2.17, 32.58], [-2.57, 2.82, 32.58], [0.04, 6.51, 30.31], [-1.41, 1.68, 30.34], [-2.1, 4.35, 30.29], [0.71, 3.72, 30.39], [-11.02, 9.33, 39.42], [-8.4, 8.65, 39.42], [-9.09, 11.27, 39.42], [-6.27, 10.7, 39.52], [-8.89, 6.99, 37.21], [-7.46, 11.89, 37.22], [-6.74, 9.14, 37.21], [-9.52, 9.78, 37.15], [-11.08, 9.32, 34.88], [-8.35, 8.6, 34.88], [-9.07, 11.34, 34.88], [-6.28, 10.71, 34.88], [-8.85, 7.01, 32.58], [-7.46, 11.92, 32.55], [-6.74, 9.13, 32.58], [-9.5, 9.78, 32.58], [-11.0, 9.34, 30.29], [-8.36, 8.62, 30.28], [-9.04, 11.32, 30.29], [-6.25, 10.69, 30.46], [-5.46, 7.94, 39.42], [-2.84, 7.26, 39.42], [-7.69, 5.7, 39.42], [-4.88, 5.13, 39.52], [-3.32, 5.6, 37.21], [-6.07, 6.33, 37.22], [-5.34, 3.57, 37.21], [-3.95, 8.39, 37.15], [-5.51, 7.93, 34.88], [-2.78, 7.21, 34.88], [-7.67, 5.78, 34.88], [-4.89, 5.14, 34.88], [-3.32, 5.6, 32.58], [-6.09, 6.34, 32.57], [-1.19, 7.73, 32.6], [-3.96, 8.39, 32.56], [-5.51, 7.89, 30.25], [-2.79, 7.2, 30.29], [-7.68, 5.73, 30.23], [-4.89, 5.11, 30.43]], "largest_force_eV_per_A": 0.073}, "notes_on_the_results": {"known_limit": "Against measurements of liquid metals on crystals with a gap, this method's works of separation did worse than predicting no change. They are those of ideal, clean faces, and can be many times the measured ones, above all on diamond, SiC and nitrides. ", "warnings": ["The joined cell has rearranged, moving an atom of Pb in PbBrF by 3.1 Å, and another search could end elsewhere.", "The crystals have begun to react or mix, and the values include that. These atoms have lost at least half of their shortest bonds to their own crystal, and are bonded to the other: 1 Pb of PbBrF (from F to Al), 3 Br of PbBrF (from Pb to Ti) and 1 Pb of PbBrF (from F to Ti)."]}, "run_times": ["structure search with the learned potential PET-MAD and D3 (150 atoms): 294 s on 16 vCPUs (Intel Xeon).", "r²SCAN+rVV10 potentials and edges of a bulk crystal in our DFT code (6 atoms): 6 s on 16 vCPUs (AMD EPYC).", "HSE06 band edges of a bulk crystal in our DFT code (6 atoms): 7 s on 16 vCPUs (AMD EPYC).", "r²SCAN+rVV10 relaxation of a slab in our DFT code, 3 runs (60 to 150 atoms): 92 to 1,029 s each on 16 vCPUs (AMD EPYC, Intel Xeon).", "r²SCAN+rVV10 single point of a slab in our DFT code, 3 runs (60 to 150 atoms): 83 to 365 s each on 16 vCPUs (AMD EPYC, Intel Xeon)."]}